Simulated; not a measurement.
{"formula": "Sc6InS4", "space_group": "Cmcm", "property": "Bader charges", "method": {"name": "r²SCAN, with Bader's analysis of the density", "program": "our DFT code", "known_error": "In our tests on over 100 crystals, our DFT code's and VASP's mean charges of an element differed by 0.01 e in the median, and by about 0.3 e at most, in perchlorates, where our DFT code's match a calculation with all the electrons."}, "notes": ["Sites are numbered by element in the order of the structure's list, and are given only where an element's atoms differ by 0.05 e or more.", "A Bader charge is not an oxidation state: in a salt it's usually smaller, and in an alloy it also counts how the atoms share the space.", "Our own script averages the atoms' charges, and gives any maximum of the density on a bond between two like atoms of a non-metal or metalloid to those atoms.", "Electrons between the atoms, as in an electride, count as an atom's unless the density has a maximum there."], "values": {"mean_charges_e": {"Sc": 1.45, "In": -1.99, "S": -1.67}, "charges_of_unlike_sites_e": {"Sc1": 1.63, "Sc2": 1.3, "Sc3": 1.59, "Sc4": 1.29, "S1": -1.71, "S2": -1.64}, "mean_basin_volumes_Å3": {"Sc": 12.6, "In": 39.2, "S": 24.8}}, "structure": {"cell": {"a": 3.685, "b": 12.318, "c": 18.866}, "sites": [["Sc", "4a", 0, 0, 0], ["Sc", "4c", 0, 0.1438, 0.25], ["Sc", "8f", 0, 0.2731, 0.5849], ["Sc", "8f", 0, 0.4599, 0.1586], ["In", "4c", 0, 0.8305, 0.25], ["S", "8f", 0, 0.0915, 0.1214], ["S", "8f", 0, 0.3617, 0.0403]], "relaxed_in": "r²SCAN", "starting_structure": "a guess, made by putting other elements into another crystal's structure, and relaxing or resizing it with learned potentials"}, "ground_state": {"method": "r²SCAN", "program": "our DFT code", "energy_above_hull_meV_per_atom": 0, "magnetic_order": "none"}, "run_times": {"this_property": ["Our DFT code, r²SCAN single point with Bader charges (22 atoms, 216 k-points): 24 s on 16 vCPUs (AMD EPYC)."]}}